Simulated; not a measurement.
{"property": "nucleation of a metal on a surface: a small cluster, flat against heaped", "metal": "Re", "atoms": 2, "substrate": "bare RuAl(110)", "series": ["Re clusters on bare RuAl(110), by the number of atoms", "Clusters of 2 atoms on bare RuAl(110), by the metal", "Clusters of 2 Re atoms, by the substrate"], "slab": "The slab was cut from the bulk crystal, with 4 atomic layers. The lowest 2 are held at the bulk's places. Its cell has 64 atoms. In r²SCAN+rVV10 this slab is slightly lower with weak magnetic moments, which may be an artefact of the functional.", "method": "Plane-wave PAW DFT, with a dipole correction, a 3×3 k-mesh and 0.15 eV of Gaussian smearing, from which the energies are extrapolated to none. PBEsol (cutoff 420 eV) chose the structures. r²SCAN+rVV10 (450 eV) and RPBE (420 eV) relaxed those again wherever they give a value, with no wider search. All are on r²SCAN+rVV10's lattice. In the DFT code each final energy had a search for lower electronic states with collinear spins, which doesn't try every magnetic order. There is no spin–orbit, zero-point or thermal term, and no vibrations were calculated. The free atom is in each method's lowest state, which needn't be the real atom's.", "search": "The learned potentials PET-MAD-S v1.6.0 and PET-OMat-S v1.0.0 (with D3) and a third one relaxed 350 random, grown and altered starts, and any that split or came within 4.3 Å of its periodic image was dropped. PBEsol at 420 eV on a 2×2 k-mesh shifted off Γ began to relax 8 of their low structures, and went on with 2, of which 2 had the full settings. A potential also chose some of the relaxations' steps, but every structure here ends on DFT's own forces (at most 0.06 eV/Å, or 0.08 in the other relaxed methods).", "definitions": "A cluster is heaped if an atom sits on top of others, or stands over 1.2 Å above one and clearly further from the slab, so an upright one counts. Any other is called flat, and can be tilted, puckered or even three-dimensional. Either may be a saddle. One under which a bond of the slab has parted counts apart, as reacted. Reactions, alloying and defects weren't searched for. But for their difference, the energies are of the lower of flat and heaped, and a positive binding is a gain.", "known_errors": "This method missed our own marks against measurements. In r²SCAN+rVV10, dimers' binding on metals had a median error of 47% (0.09 eV; always guessing the measured median gives 34%), too strong in 6 of 14, with the right sign in 10 of 11 changes over 0.1 eV. Lone atoms' binding, nearly all on metals, had a median error of 26% (0.53 eV; always guessing the measured median gives 15%), too strong in 21 of 26, with the right sign in 48 of 62 changes over 0.1 eV. Whether the flat cluster of six is the lower gave the observed wetting in 50 of 59 pairs, and wrongly said 'wets' in 9 and 'does not wet' in 0, while guessing that metals alone are wetted gets 50. No nitride, silica or passivated face was among these. A search of twice the effort from another seed, on 25 random pairs of this sort, ended over 0.1 eV lower for 8 of 129 structures and as much higher for 1 (by at most 1.2 eV, or 11% of that one's binding against free atoms). It found 6 forms that the first hadn't, and missed 3. With a denser mesh (and a metal one layer thicker) or a wider sheet, the binding per atom of 12 clusters of four against free atoms moved by at most 0.09 eV (2%). Heaped less flat moved by at most 0.11 eV (10% of its mean size), but for one case whose new search missed the lowest heap, by 2.0 eV.", "doubts": ["Some of these results are doubtful; see the notes after them."], "energies_eV": {"heaped less flat, for the whole cluster (positive if flat is lower)": {"PBEsol": 3.71, "r²SCAN+rVV10": 3.18, "RPBE": 2.95}, "binding per atom, against lone adatoms": {"PBEsol": 0.36, "r²SCAN+rVV10": 0.37, "RPBE": 0.44}, "binding of the last atom, against a lone adatom": {"PBEsol": 0.71, "r²SCAN+rVV10": 0.73, "RPBE": 0.88}, "energy per atom over the bulk metal": {"PBEsol": 1.92, "r²SCAN+rVV10": 1.96, "RPBE": 1.74}, "binding per atom, against free atoms": {"PBEsol": 6.87, "r²SCAN+rVV10": 6.0, "RPBE": 5.31}}, "agreement_on_the_sign": {"heaped less flat, for the whole cluster (positive if flat is lower)": "all 3 methods agree", "binding per atom, against lone adatoms": "all 3 methods agree"}, "structures_in_PBEsol": {"surface_cell_ang": [[11.91, 0.0], [-5.95, 8.42]], "flat": {"shape": "a line", "raised_atoms": 0, "distances_between_neighbours_ang": [2.46], "each_atom's_nearest_in_the_slab_ang": ["Ru 2.39, Ru 2.39, Al 2.44", "Ru 2.39, Ru 2.39, Al 2.44"], "heights_over_the_clean_slab's_highest_atom_but_H_ang": [1.74, 1.74], "largest_move_of_a_slab_atom_but_H_ang": 0.37, "bader_charge_e": -0.5, "atoms'_Hirshfeld_moments_muB": [0.0, 0.0], "moment_of_the_cell_muB": 0.0, "work_function_eV": 4.4, "binding_within_the_cluster_lifted_off_and_frozen_eV": 2.97, "binding_of_that_frozen_cluster_to_the_slab_eV": 10.76, "distance_to_its_periodic_image_ang": 8.4, "atoms_from_its_middle_ang": ["Re 0.00 -1.23 0.00", "Re 0.00 1.23 0.00"], "nearest_slab_atoms_ang": ["Ru -1.48 -2.11 -1.66", "Ru 1.48 2.11 -1.66", "Ru 1.48 -2.11 -1.66", "Ru -1.48 2.11 -1.66", "Al 0.00 0.00 -2.11"]}, "heaped": {"shape": "a line", "raised_atoms": 1, "distances_between_neighbours_ang": [2.24], "each_atom's_nearest_in_the_slab_ang": ["Ru 4.26", "Ru 2.37, Ru 2.37, Al 2.68, Al 2.68"], "heights_over_the_clean_slab's_highest_atom_but_H_ang": [3.89, 1.66], "largest_move_of_a_slab_atom_but_H_ang": 0.15, "bader_charge_e": -0.45, "atoms'_Hirshfeld_moments_muB": [2.9, -0.3], "moment_of_the_cell_muB": 2.7, "work_function_eV": 4.29, "binding_within_the_cluster_lifted_off_and_frozen_eV": 4.02, "binding_of_that_frozen_cluster_to_the_slab_eV": 6.0, "distance_to_its_periodic_image_ang": 10.3, "atoms_from_its_middle_ang": ["Re -0.01 0.01 1.12", "Re 0.01 -0.01 -1.12"], "nearest_slab_atoms_ang": ["Ru -1.62 -0.01 -2.83", "Ru 1.65 -0.01 -2.83", "Al 0.01 2.14 -2.72", "Al 0.01 -2.16 -2.72"]}}, "lone_adatom": {"binding_against_the_free_atom_eV": {"PBEsol": 6.51, "r²SCAN+rVV10": 5.63, "RPBE": 4.87}, "in_PBEsol": {"each_atom's_nearest_in_the_slab_ang": ["Ru 2.27, Ru 2.27"], "heights_over_the_clean_slab's_highest_atom_but_H_ang": [1.58], "largest_move_of_a_slab_atom_but_H_ang": 0.14, "bader_charge_e": -0.57, "atoms'_Hirshfeld_moments_muB": [0.0], "moment_of_the_cell_muB": 0.0, "work_function_eV": 4.44}}, "free_atom's_unpaired_electrons": {"PBEsol": 5.0, "r²SCAN+rVV10": 5.0, "RPBE": 5.0}, "bulk_metal_cohesive_energy_eV": {"PBEsol": 8.79, "r²SCAN+rVV10": 7.96, "RPBE": 7.04}, "clean_slab_in_PBEsol": {"work_function_eV": 4.78}, "notes_on_the_results": {"doubts": ["The program questioned the state or energy of the clean slab in r²SCAN+rVV10 (lower_energy_magnetic_state).", "The clean slab is magnetic in r²SCAN+rVV10, which may be an artefact, and the energies there include whatever of that magnetism the metal quenches."]}, "run_times": ["relaxations with a learned potential, and not DFT, 5 runs (65 to 66 atoms): 1 to 11 s each on one shared H100.", "search for a cluster's structures on the learned potential PET-MAD-S v1.6.0, 2 runs (65 to 66 atoms): 156 to 272 s each on 8 vCPUs (AMD EPYC, Intel Xeon).", "search for a cluster's structures on the learned potential PET-OMat-S v1.0.0, 2 runs (65 to 66 atoms): 86 to 123 s each on 8 vCPUs (AMD EPYC, Intel Xeon).", "PBEsol points of a first look at a cluster, in the DFT code, 8 runs (65 to 66 atoms): 10 to 14 s each on one H100.", "PBEsol points of a first look at a cluster (first steps chosen on PET-MAD-S v1.6.0, corrected to them), in the DFT code, 2 runs (65 to 66 atoms): 19 to 21 s each on one H100.", "PBEsol points of a first look at a cluster (first steps chosen on PET-OMat-S v1.0.0, corrected to them), in the DFT code, 3 runs (65 to 66 atoms): 17 to 19 s each on one H100.", "PBEsol points that relax a cluster, with the search for lower states (first steps chosen on PET-MAD-S v1.6.0, corrected to them), in the DFT code, 2 runs (65 to 66 atoms): 25 to 29 s each on one H100.", "PBEsol points that relax a cluster, with the search for lower states, in the DFT code (66 atoms): 20 s on one H100.", "r²SCAN+rVV10 points that relax a cluster, with the search for lower states (first steps chosen on PET-MAD-S v1.6.0, corrected to them), in the DFT code, 2 runs (65 to 66 atoms): 52 to 72 s each on one H100.", "RPBE points that relax a cluster, with the search for lower states (first steps chosen on PET-MAD-S v1.6.0, corrected to them), in the DFT code, 2 runs (65 to 66 atoms): 27 to 43 s each on one H100.", "PBEsol single points of a cluster lifted off its slab, with the search for lower states, in the DFT code, 2 runs (2 atoms): 10 to 12 s each on one H100.", "r²SCAN+rVV10 points that relax a cluster, with the search for lower states, in the DFT code (66 atoms): 37 s on one H100.", "RPBE points that relax a cluster, with the search for lower states, in the DFT code (66 atoms): 20 s on one H100.", "r²SCAN+rVV10 relaxation of a clean slab (64 atoms): 774 s on 16 vCPUs (AMD EPYC).", "PBEsol relaxation of a clean slab, 2 runs (64 atoms): 38 to 125 s each on 16 vCPUs (AMD EPYC).", "test of whether clusters break a slab's bonds, on the learned potential PET-MAD-S v1.6.0 (68 atoms): 107 s on 4 vCPUs (AMD EPYC).", "test of whether clusters break a slab's bonds, on the learned potential PET-OMat-S v1.0.0 (68 atoms): 73 s on 4 vCPUs (AMD EPYC).", "drawing of a cluster's random starts, 14 runs (65 to 70 atoms): 2 to 4 s each on 4 vCPUs (AMD EPYC).", "RPBE relaxation of a clean slab, 2 runs (64 atoms): 53 to 185 s each on 16 vCPUs (AMD EPYC, Intel Xeon).", "PBEsol single point of a clean slab, with the search for lower states, in the DFT code (64 atoms): 132 s on 16 vCPUs (AMD EPYC).", "PBEsol states of a free atom in the DFT code (1 atoms): 11 s on 8 vCPUs (AMD EPYC).", "PBEsol relaxation of a bulk metal in the DFT code (2 atoms): 9 s on 8 vCPUs (AMD EPYC).", "r²SCAN+rVV10 single point of a clean slab, with the search for lower states, in the DFT code (64 atoms): 672 s on 16 vCPUs (Intel Xeon).", "r²SCAN+rVV10 states of a free atom in the DFT code (1 atoms): 34 s on 8 vCPUs (AMD EPYC).", "r²SCAN+rVV10 relaxation of a bulk metal in the DFT code (2 atoms): 15 s on 8 vCPUs (AMD EPYC).", "RPBE single point of a clean slab, with the search for lower states, in the DFT code (64 atoms): 166 s on 16 vCPUs (Intel Xeon).", "RPBE states of a free atom in the DFT code (1 atoms): 10 s on 8 vCPUs (AMD EPYC).", "RPBE relaxation of a bulk metal in the DFT code (2 atoms): 8 s on 8 vCPUs (AMD EPYC)."]}